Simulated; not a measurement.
{"series": "Thermal ALD on θ-CuAl₂(101) with Al(CH3)3 and then H2", "what_changes": "the metal's precursor", "about": "These values are gathered from the members' own records, and the series may have further members that aren't given here. A pair of members is compared in the methods that have both. The methods disagree on it if two put it in opposite orders, each by more than any stated margin, and it's otherwise too close to tell if one is within that margin. Signs are counted likewise. A percentage is null where the mean size is within the margin. Agreement between methods doesn't show that they're right.", "quantities": [{"quantity": "the lowest temperature at which the film grows, limited or not, in K", "methods_and_checks": ["Our own mean-field simulations of thermal ALD on one face of the film, every 25 °C from 50 to 650 °C, with rate constants from plane-wave DFT: rev-vdW-DF2's structures and vibrations, and each functional's single points. Doses are 10 Pa of the precursor for 2 s and 100 Pa of each co-reactant for 10 s. optB88-vdW is close kin to rev-vdW-DF2, and RPBE has no dispersion, which can give a molecule a false barrier to landing. The model has only the film's own surface and buries free carbon only where a quantity says so, so it can miss the decomposition that ends a real window. It assumes that by-products never return, so that an uphill cycle can run, that a dose of Si or B limits itself, and that just one layer of a compound film can react in a cycle, and mixes freely. It also assumes that H and a co-reactant's own species don't crowd the precursor's, though in DFT's layers they do. Many windows rest on that, so a note gives rev-vdW-DF2's value with shared crowding where it differs. Each cycle has its own list of steps, whose choice can change a carbon-bearing precursor's growth hundreds of times, and decide whether there is any. A full layer can jam, since a step's products need their whole size in it, which can give a false lack of growth. Growth can be very sensitive to those sizes: making one residue 7% smaller cut one cycle's a hundredfold, and giving fragments that differ only in H their own sizes, in place of one, moved some onsets by over 200 K, in several functionals alike. Growth counts as the film's where it's near its composition, the precursor doesn't go on depositing with its residues, and no one foreign solid stays favoured, with over one atom a nm² of its foreign elements on the face, through all the doses (in unlimited growth, the precursor's) of the last cycle, or of most of the last ones where they swing. One usually is after some dose, so a real film may be impure. Growth doesn't count as self-limited where a longer dose of the precursor, or of a co-reactant with Al or Zn, was found to raise the deposit steeply, to several layers. All four functionals put every checked deposition from a halide, a carbonyl or RuO4 too far uphill, by about half of its enthalpy's mean size, so a lack of growth, or etching, may be false even where they agree. This model missed our pass mark against published processes (70% of each outcome right, and temperatures within 50 K, better than guessing their median and 75% in order). So did an earlier version, whose cases guided its changes. It ran at its own doses, on flat faces, and is fitted to no case, but wasn't built blind to any. Growth counted, self-limited or not, at any temperature that the paper tried, unless one foreign solid stayed favoured. The figures are rev-vdW-DF2's. Its new cases are too few for a pass. Of 6 processes that grew the metal, it grew it in 3, but all of those are just old cases with one more dose. In 6 that grew an oxide or a nitride, it grew no metal, but nothing else either. For 7 precursors, its temperatures of decomposition were a mean 219 K from the published ones (42% of the absolute temperature; +162 K with its sign), or 120 K (23%; +40 K) if their carbon can become graphite, against 85 K for guessing their median. Many of the published ones are only upper bounds, and one is disputed. On the old cases, which are no test of the changes, it grew the metal in 19 of the 24 that did (RPBE in 4, and rev-vdW-DF2 in 2 if every adsorbate crowds every other), and wrongly in 3 of the 11 that didn't. It was off by 78 K (16%; +58 K) in 18 lowest reported temperatures of growth, against 47 K for guessing, and by 267 K (50%; +255 K) in 8 of decomposition, or 126 K (24%; +37 K) with graphite, against 86 K. Temperatures outside 50 to 650 °C count as those ends, and without graphite 9 of the 15 precursors didn't decompose below 650 °C. Most of the processes that grew the metal burn the ligands of Ru, Rh or Ir, and none confirms the model's growth from a chloride, or of a silicide or an aluminide. The model also missed our pass mark on published processes for Co, Cu, Ni, Pt, W and four nitrides, with no silicide or aluminide among them. They were listed beforehand, but the model was then changed after runs on closely related cycles, and a few weren't calculated. In rev-vdW-DF2 it grew the metal in 13 of 15 that did (7 if every adsorbate crowds every other, and 4 in RPBE), though two of those were only a Cu precursor's own decomposition. The count stayed at 13 until more of nitrogen's steps were added, which made it 14, but that came after these results had been seen, so the gain is no test. It grew the metal in just 2 of 12 more that had been set aside as poorer tests. It grew a conducting nitride in 2 of 10 that did, and only from 450 °C. Of 28 that gave an oxide, another nitride or nothing, it wrongly grew the conductor in 11 (4 with that crowding), and nothing in 14. With O₂ or O₃ as the only co-reactant, all 12 processes of Co, Cu, Ni and W really gave oxides, but it gave the metal in 7. It was off by a mean 122 K (23% of the absolute temperature; +89 K with its sign) in 11 lowest reported temperatures of growth, most of all on the nitrides, against 79 K for guessing their median. In 11 temperatures of decomposition, many only bounds and none on Cu or Ni, it was off by 264 K (51%; +264 K), or 135 K (26%; +84 K) with graphite, against 66 K. Those figures count as 650 °C the 2 that didn't grow below that, and the 7 that didn't decompose (1 with graphite)."], "members": [{"member": "Cu(P(CH3)3)(acac)", "note": "None up to 923 K in rev-vdW-DF2, r²SCAN+rVV10, optB88-vdW and RPBE. The cycles already deposit from 648 K in rev-vdW-DF2 (solid Al2O3) and 648 K in optB88-vdW (solid Al2O3), and only the favouring of that solid keeps this from counting. How much of it would form wasn't calculated. Any metal from the precursor by itself grows at this compound face's rates, though it would soon cover the face, so such growth may be false. As the precursor lands, a ligand already lets go of much of its hold on the metal, so its binding includes that, and its first barriers aren't those of the whole molecule. Whether a search finds such a form is partly chance, and can make similar precursors' binding differ by over 2 eV. The precursor's carbon has no sink in the model's main runs, so any that stays shuts the face, and limits the growth by assumption. A lack of deposition by the precursor alone, or a window's upper end, is therefore no sign that it's stable. In the other limit, if its carbon can also become graphite with no barrier, which may be too easy, the precursor alone still stops up to 650 °C in rev-vdW-DF2. Other residues, or fragments that don't reach bare C, can still shut the face, so that is no sign of stability either. At 200 °C in r²SCAN+rVV10, where no growth is given, Cu starts to deposit within 200 more cycles, though perhaps not as the pure film. A functional was run so long at one temperature at most, so growth may start late at others too. At 225 to 250 °C in r²SCAN+rVV10 the cycles don't settle, but swing, and their mean is given. Such swings need the model's uniform layer, and may not be real. In rev-vdW-DF2 at 175 °C a dose converts or removes nearly all of the main solid in the one layer within reach, so with a deeper reach it might go on. Near or below the simulated amounts of Cu* and O*, DFT's layers rebuild the face or react, so their saturation is unsure, and a real face may go on reacting."}, {"member": "Cu(P(CH3)3)Cp", "note": "None up to 923 K in rev-vdW-DF2 and r²SCAN+rVV10. The cycles already deposit from 798 K in rev-vdW-DF2 (solid C) and 523 K in r²SCAN+rVV10 (solid C), and only the favouring of that solid keeps this from counting. How much of it would form wasn't calculated. As the precursor lands, a ligand already lets go of much of its hold on the metal, so its binding includes that, and its first barriers aren't those of the whole molecule. Whether a search finds such a form is partly chance, and can make similar precursors' binding differ by over 2 eV. The precursor's carbon has no sink in the model's main runs, so any that stays shuts the face, and limits the growth by assumption. A lack of deposition by the precursor alone, or a window's upper end, is therefore no sign that it's stable. In the other limit, if its carbon can also become graphite with no barrier, which may be too easy, the precursor alone first goes on depositing at 350 °C in rev-vdW-DF2. Only bare C atoms and chains become graphite, so any other fragments can jam the face, and delay that by over 100 K. Growth counts as self-limited at 625 to 650 °C in optB88-vdW, though it's unlimited at a lower temperature. Only thresholds tell the two apart, so it may still rise in step with the dose. At 475 °C in optB88-vdW the cycles don't settle, but swing, and their mean is given. Such swings need the model's uniform layer, and may not be real. In rev-vdW-DF2 at 200 to 400 °C a dose converts or removes nearly all of the main solid in the one layer within reach, so with a deeper reach it might go on. Near or below the simulated amounts of Cu*, DFT's layers rebuild the face or react, so their saturation is unsure, and a real face may go on reacting.", "optB88-vdW": 748.0, "RPBE": 673.0}, {"member": "Cu(acac)2", "note": "None up to 923 K in rev-vdW-DF2, r²SCAN+rVV10, optB88-vdW and RPBE. The cycles already deposit from 598 K in r²SCAN+rVV10 (solid Al2O3), 648 K in optB88-vdW (solid Al2O3) and 623 K in RPBE (solid C), and only the favouring of that solid keeps this from counting. How much of it would form wasn't calculated. Any metal from the precursor by itself grows at this compound face's rates, though it would soon cover the face, so such growth may be false. As the precursor lands, a ligand already lets go of much of its hold on the metal, so its binding includes that, and its first barriers aren't those of the whole molecule. Whether a search finds such a form is partly chance, and can make similar precursors' binding differ by over 2 eV. The precursor's carbon has no sink in the model's main runs, so any that stays shuts the face, and limits the growth by assumption. A lack of deposition by the precursor alone, or a window's upper end, is therefore no sign that it's stable. In the other limit, if its carbon can also become graphite with no barrier, which may be too easy, the precursor alone still stops up to 650 °C in rev-vdW-DF2. Other residues, or fragments that don't reach bare C, can still shut the face, so that is no sign of stability either. At 200 °C in r²SCAN+rVV10, where no growth is given, Cu starts to deposit within 200 more cycles, though perhaps not as the pure film. A functional was run so long at one temperature at most, so growth may start late at others too. At 225 to 275 °C in r²SCAN+rVV10; 325 °C in optB88-vdW; 300 to 375 °C in RPBE the cycles don't settle, but swing, and their mean is given. Such swings need the model's uniform layer, and may not be real. Near or below the simulated amounts of Cu* and O*, DFT's layers rebuild the face or react, so their saturation is unsure, and a real face may go on reacting."}, {"member": "Cu(dmap)2", "note": "None up to 923 K in rev-vdW-DF2, r²SCAN+rVV10, optB88-vdW and RPBE. The cycles already deposit from 648 K in rev-vdW-DF2 (solid Al2O3), 673 K in optB88-vdW (solid Al2O3) and 598 K in RPBE (solid C), and only the favouring of that solid keeps this from counting. How much of it would form wasn't calculated. As the precursor lands, a ligand already lets go of much of its hold on the metal, so its binding includes that, and its first barriers aren't those of the whole molecule. Whether a search finds such a form is partly chance, and can make similar precursors' binding differ by over 2 eV. The precursor's carbon has no sink in the model's main runs, so any that stays shuts the face, and limits the growth by assumption. A lack of deposition by the precursor alone, or a window's upper end, is therefore no sign that it's stable. In the other limit, if its carbon can also become graphite with no barrier, which may be too easy, the precursor alone still stops up to 650 °C in rev-vdW-DF2. Other residues, or fragments that don't reach bare C, can still shut the face, so that is no sign of stability either. In rev-vdW-DF2 at 300 to 325 °C a dose converts or removes nearly all of the main solid in the one layer within reach, so with a deeper reach it might go on. Near or below the simulated amounts of Cu*, dmap* and O*, DFT's layers rebuild the face or react, so their saturation is unsure, and a real face may go on reacting."}, {"member": "Cu(hfac)(cod)", "note": "None up to 923 K in rev-vdW-DF2, r²SCAN+rVV10, optB88-vdW and RPBE. As the precursor lands, a ligand already lets go of much of its hold on the metal, so its binding includes that, and its first barriers aren't those of the whole molecule. Whether a search finds such a form is partly chance, and can make similar precursors' binding differ by over 2 eV. The precursor's carbon has no sink in the model's main runs, so any that stays shuts the face, and limits the growth by assumption. A lack of deposition by the precursor alone, or a window's upper end, is therefore no sign that it's stable. In the other limit, if its carbon can also become graphite with no barrier, which may be too easy, the precursor alone still stops up to 650 °C in rev-vdW-DF2. Other residues, or fragments that don't reach bare C, can still shut the face, so that is no sign of stability either. Near or below the simulated amounts of F* and O*, DFT's layers rebuild the face or react, so their saturation is unsure, and a real face may go on reacting."}, {"member": "Cu(hfac)(vtms)", "note": "None up to 923 K in rev-vdW-DF2, r²SCAN+rVV10, optB88-vdW and RPBE. As the precursor lands, a ligand already lets go of much of its hold on the metal, so its binding includes that, and its first barriers aren't those of the whole molecule. Whether a search finds such a form is partly chance, and can make similar precursors' binding differ by over 2 eV. The precursor's carbon has no sink in the model's main runs, so any that stays shuts the face, and limits the growth by assumption. A lack of deposition by the precursor alone, or a window's upper end, is therefore no sign that it's stable. In the other limit, if its carbon can also become graphite with no barrier, which may be too easy, the precursor alone still stops up to 650 °C in rev-vdW-DF2. Other residues, or fragments that don't reach bare C, can still shut the face, so that is no sign of stability either. Near or below the simulated amounts of F* and O*, DFT's layers rebuild the face or react, so their saturation is unsure, and a real face may go on reacting."}, {"member": "Cu(hfac)2", "note": "None up to 923 K in rev-vdW-DF2, r²SCAN+rVV10, optB88-vdW and RPBE. The cycles already deposit from 573 K in r²SCAN+rVV10 (solid C), and only the favouring of that solid keeps this from counting. How much of it would form wasn't calculated. As the precursor lands, a ligand already lets go of much of its hold on the metal, so its binding includes that, and its first barriers aren't those of the whole molecule. Whether a search finds such a form is partly chance, and can make similar precursors' binding differ by over 2 eV. The precursor's carbon has no sink in the model's main runs, so any that stays shuts the face, and limits the growth by assumption. A lack of deposition by the precursor alone, or a window's upper end, is therefore no sign that it's stable. In the other limit, if its carbon can also become graphite with no barrier, which may be too easy, the precursor alone still stops up to 650 °C in rev-vdW-DF2. Other residues, or fragments that don't reach bare C, can still shut the face, so that is no sign of stability either. At 325 to 375 °C in RPBE the cycles don't settle, but swing, and their mean is given. Such swings need the model's uniform layer, and may not be real. Near or below the simulated amounts of F* and O*, DFT's layers rebuild the face or react, so their saturation is unsure, and a real face may go on reacting."}, {"member": "[Cu(Me-amd)]2", "note": "None up to 923 K in rev-vdW-DF2, r²SCAN+rVV10, optB88-vdW and RPBE. The cycles already deposit from 698 K in rev-vdW-DF2 (solid C) and 598 K in r²SCAN+rVV10 (solid AlN), and only the favouring of that solid keeps this from counting. How much of it would form wasn't calculated. Any metal from the precursor by itself grows at this compound face's rates, though it would soon cover the face, so such growth may be false. As the precursor lands, a ligand already lets go of much of its hold on the metal, so its binding includes that, and its first barriers aren't those of the whole molecule. Whether a search finds such a form is partly chance, and can make similar precursors' binding differ by over 2 eV. The precursor's carbon has no sink in the model's main runs, so any that stays shuts the face, and limits the growth by assumption. A lack of deposition by the precursor alone, or a window's upper end, is therefore no sign that it's stable. In the other limit, if its carbon can also become graphite with no barrier, which may be too easy, the precursor alone first goes on depositing at 400 °C in rev-vdW-DF2. Only bare C atoms and chains become graphite, so any other fragments can jam the face, and delay that by over 100 K. Growth counts as self-limited at 250 to 275 and 325 °C in optB88-vdW; 300 to 350 °C in RPBE, though it's unlimited at a lower temperature. Only thresholds tell the two apart, so it may still rise in step with the dose. At 100 °C in RPBE, where no growth is given, Cu starts to deposit within 200 more cycles, though perhaps not as the pure film. A functional was run so long at one temperature at most, so growth may start late at others too. At 200 and 275 to 350 °C in r²SCAN+rVV10; 300 °C in optB88-vdW the cycles don't settle, but swing, and their mean is given. Such swings need the model's uniform layer, and may not be real. In rev-vdW-DF2 at 300 to 400 °C a dose converts or removes nearly all of the main solid in the one layer within reach, so with a deeper reach it might go on. Near or below the simulated amounts of Cu*, Me-amd*, C* and N*, DFT's layers rebuild the face or react, so their saturation is unsure, and a real face may go on reacting."}, {"member": "[Cu(iPr-amd)]2", "note": "None up to 923 K in rev-vdW-DF2, r²SCAN+rVV10, optB88-vdW and RPBE. With shared crowding, 898 K. The cycles already deposit from 723 K in rev-vdW-DF2 (solid C), 723 K in optB88-vdW (solid C) and 623 K in RPBE (solid AlN), and only the favouring of that solid keeps this from counting. How much of it would form wasn't calculated. Any metal from the precursor by itself grows at this compound face's rates, though it would soon cover the face, so such growth may be false. As the precursor lands, a ligand already lets go of much of its hold on the metal, so its binding includes that, and its first barriers aren't those of the whole molecule. Whether a search finds such a form is partly chance, and can make similar precursors' binding differ by over 2 eV. The precursor's carbon has no sink in the model's main runs, so any that stays shuts the face, and limits the growth by assumption. A lack of deposition by the precursor alone, or a window's upper end, is therefore no sign that it's stable. In the other limit, if its carbon can also become graphite with no barrier, which may be too easy, the precursor alone first goes on depositing at 400 °C in rev-vdW-DF2. Only bare C atoms and chains become graphite, so any other fragments can jam the face, and delay that by over 100 K. Growth counts as self-limited at 275 °C in RPBE, though it's unlimited at a lower temperature. Only thresholds tell the two apart, so it may still rise in step with the dose. In rev-vdW-DF2 at 300 to 325 and 400 °C a dose converts or removes nearly all of the main solid in the one layer within reach, so with a deeper reach it might go on. Near or below the simulated amounts of Cu*, C* and N*, DFT's layers rebuild the face or react, so their saturation is unsure, and a real face may go on reacting."}, {"member": "[CuCl]3", "note": "None up to 923 K in optB88-vdW. With shared crowding, none. The cycles already deposit from 698 K in RPBE (solid C), and only the favouring of that solid keeps this from counting. How much of it would form wasn't calculated. For this halide the functionals may err downhill. rev-vdW-DF2's enthalpy of 1/4 [CuCl]4(g) → Cu(s) + 1/2 Cl2(g) at 25 °C is 0.72 eV, 28% under ωB97M-V's 1.00 (which uses the metal's measured sublimation), and optB88-vdW's is near it. So their growth, above all by the precursor alone, may be false or begin too cold. Any metal from the precursor by itself grows at this compound face's rates, though it would soon cover the face, so such growth may be false. In rev-vdW-DF2 CuCl's dose is over 10,000 times its vapour pressure at 50 °C, so it would probably just condense there. The model doesn't let it, so any growth there may be false. At 225 °C in r²SCAN+rVV10 the cycles don't settle, but swing, and their mean is given. Such swings need the model's uniform layer, and may not be real. In rev-vdW-DF2 at 200 to 400 °C a dose converts or removes nearly all of the main solid in the one layer within reach, so with a deeper reach it might go on. Near or below the simulated amounts of Cu* and Cl*, DFT's layers rebuild the face or react, so their saturation is unsure, and a real face may go on reacting.", "rev-vdW-DF2": 673.0, "r²SCAN+rVV10": 523.0, "RPBE": 723.0}, {"member": "[CuI]3", "note": "None up to 923 K in rev-vdW-DF2 and optB88-vdW. For this halide the functionals may err downhill. rev-vdW-DF2's enthalpy of 1/4 [CuI]4(g) → Cu(s) + 1/2 I2(g) at 25 °C is 0.16 eV, 62% under ωB97M-V's 0.42 (which uses the metal's measured sublimation), and optB88-vdW's is near it. So their growth, above all by the precursor alone, may be false or begin too cold. Any metal from the precursor by itself grows at this compound face's rates, though it would soon cover the face, so such growth may be false. In rev-vdW-DF2 CuI's dose is over 10,000 times its vapour pressure at 50 to 175 °C, so it would probably just condense there. The model doesn't let it, so any growth there may be false. Near or below the simulated amounts of Cu* and I*, DFT's layers rebuild the face or react, so their saturation is unsure, and a real face may go on reacting.", "r²SCAN+rVV10": 798.0, "RPBE": 723.0}], "agreement": {"margin": 25.0, "all methods but RPBE": {"on_each_member's_sign": {"agree": 1, "disagree": 0}, "on_each_pair's_order": {"agree": 0, "disagree": 0}}, "all methods": {"on_each_member's_sign": {"agree": 3, "disagree": 0}, "on_each_pair's_order": {"agree": 0, "disagree": 0, "too_close_to_tell": 1}}, "RPBE against r²SCAN+rVV10": {"on_each_member's_sign": {"agree": 2, "disagree": 0}, "on_each_pair's_order": {"agree": 0, "disagree": 0, "too_close_to_tell": 1}, "mean_difference": 62.5, "mean_absolute_difference_as_percent_of_the_mean_size": 20.8, "mean_absolute_difference_in_changes_between_members_as_percent_of_their_mean_size": 100.0}}}, {"quantity": "the lowest temperature at which the precursor by itself goes on depositing its metal, or a carbide, nitride, oxide or phosphide of it, in K", "methods_and_checks": ["Our own mean-field simulations of thermal ALD on one face of the film, every 25 °C from 50 to 650 °C, with rate constants from plane-wave DFT: rev-vdW-DF2's structures and vibrations, and each functional's single points. Doses are 10 Pa of the precursor for 2 s and 100 Pa of each co-reactant for 10 s. optB88-vdW is close kin to rev-vdW-DF2, and RPBE has no dispersion, which can give a molecule a false barrier to landing. The model has only the film's own surface and buries free carbon only where a quantity says so, so it can miss the decomposition that ends a real window. It assumes that by-products never return, so that an uphill cycle can run, that a dose of Si or B limits itself, and that just one layer of a compound film can react in a cycle, and mixes freely. It also assumes that H and a co-reactant's own species don't crowd the precursor's, though in DFT's layers they do. Many windows rest on that, so a note gives rev-vdW-DF2's value with shared crowding where it differs. Each cycle has its own list of steps, whose choice can change a carbon-bearing precursor's growth hundreds of times, and decide whether there is any. A full layer can jam, since a step's products need their whole size in it, which can give a false lack of growth. Growth can be very sensitive to those sizes: making one residue 7% smaller cut one cycle's a hundredfold, and giving fragments that differ only in H their own sizes, in place of one, moved some onsets by over 200 K, in several functionals alike. Growth counts as the film's where it's near its composition, the precursor doesn't go on depositing with its residues, and no one foreign solid stays favoured, with over one atom a nm² of its foreign elements on the face, through all the doses (in unlimited growth, the precursor's) of the last cycle, or of most of the last ones where they swing. One usually is after some dose, so a real film may be impure. Growth doesn't count as self-limited where a longer dose of the precursor, or of a co-reactant with Al or Zn, was found to raise the deposit steeply, to several layers. All four functionals put every checked deposition from a halide, a carbonyl or RuO4 too far uphill, by about half of its enthalpy's mean size, so a lack of growth, or etching, may be false even where they agree. This model missed our pass mark against published processes (70% of each outcome right, and temperatures within 50 K, better than guessing their median and 75% in order). So did an earlier version, whose cases guided its changes. It ran at its own doses, on flat faces, and is fitted to no case, but wasn't built blind to any. Growth counted, self-limited or not, at any temperature that the paper tried, unless one foreign solid stayed favoured. The figures are rev-vdW-DF2's. Its new cases are too few for a pass. Of 6 processes that grew the metal, it grew it in 3, but all of those are just old cases with one more dose. In 6 that grew an oxide or a nitride, it grew no metal, but nothing else either. For 7 precursors, its temperatures of decomposition were a mean 219 K from the published ones (42% of the absolute temperature; +162 K with its sign), or 120 K (23%; +40 K) if their carbon can become graphite, against 85 K for guessing their median. Many of the published ones are only upper bounds, and one is disputed. On the old cases, which are no test of the changes, it grew the metal in 19 of the 24 that did (RPBE in 4, and rev-vdW-DF2 in 2 if every adsorbate crowds every other), and wrongly in 3 of the 11 that didn't. It was off by 78 K (16%; +58 K) in 18 lowest reported temperatures of growth, against 47 K for guessing, and by 267 K (50%; +255 K) in 8 of decomposition, or 126 K (24%; +37 K) with graphite, against 86 K. Temperatures outside 50 to 650 °C count as those ends, and without graphite 9 of the 15 precursors didn't decompose below 650 °C. Most of the processes that grew the metal burn the ligands of Ru, Rh or Ir, and none confirms the model's growth from a chloride, or of a silicide or an aluminide. The model also missed our pass mark on published processes for Co, Cu, Ni, Pt, W and four nitrides, with no silicide or aluminide among them. They were listed beforehand, but the model was then changed after runs on closely related cycles, and a few weren't calculated. In rev-vdW-DF2 it grew the metal in 13 of 15 that did (7 if every adsorbate crowds every other, and 4 in RPBE), though two of those were only a Cu precursor's own decomposition. The count stayed at 13 until more of nitrogen's steps were added, which made it 14, but that came after these results had been seen, so the gain is no test. It grew the metal in just 2 of 12 more that had been set aside as poorer tests. It grew a conducting nitride in 2 of 10 that did, and only from 450 °C. Of 28 that gave an oxide, another nitride or nothing, it wrongly grew the conductor in 11 (4 with that crowding), and nothing in 14. With O₂ or O₃ as the only co-reactant, all 12 processes of Co, Cu, Ni and W really gave oxides, but it gave the metal in 7. It was off by a mean 122 K (23% of the absolute temperature; +89 K with its sign) in 11 lowest reported temperatures of growth, most of all on the nitrides, against 79 K for guessing their median. In 11 temperatures of decomposition, many only bounds and none on Cu or Ni, it was off by 264 K (51%; +264 K), or 135 K (26%; +84 K) with graphite, against 66 K. Those figures count as 650 °C the 2 that didn't grow below that, and the 7 that didn't decompose (1 with graphite)."], "members": [{"member": "Cu(P(CH3)3)(acac)", "note": "With shared crowding, 923 K. Any metal from the precursor by itself grows at this compound face's rates, though it would soon cover the face, so such growth may be false. As the precursor lands, a ligand already lets go of much of its hold on the metal, so its binding includes that, and its first barriers aren't those of the whole molecule. Whether a search finds such a form is partly chance, and can make similar precursors' binding differ by over 2 eV. The precursor's carbon has no sink in the model's main runs, so any that stays shuts the face, and limits the growth by assumption. A lack of deposition by the precursor alone, or a window's upper end, is therefore no sign that it's stable. In the other limit, if its carbon can also become graphite with no barrier, which may be too easy, the precursor alone still stops up to 650 °C in rev-vdW-DF2. Other residues, or fragments that don't reach bare C, can still shut the face, so that is no sign of stability either. Near or below the simulated amounts of Cu* and O*, DFT's layers rebuild the face or react, so their saturation is unsure, and a real face may go on reacting.", "rev-vdW-DF2": 848.0, "r²SCAN+rVV10": 923.0, "optB88-vdW": 873.0, "RPBE": 873.0}, {"member": "Cu(P(CH3)3)Cp", "note": "No temperature can be given in rev-vdW-DF2, r²SCAN+rVV10, optB88-vdW and RPBE. As the precursor lands, a ligand already lets go of much of its hold on the metal, so its binding includes that, and its first barriers aren't those of the whole molecule. Whether a search finds such a form is partly chance, and can make similar precursors' binding differ by over 2 eV. The precursor's carbon has no sink in the model's main runs, so any that stays shuts the face, and limits the growth by assumption. A lack of deposition by the precursor alone, or a window's upper end, is therefore no sign that it's stable. In the other limit, if its carbon can also become graphite with no barrier, which may be too easy, the precursor alone first goes on depositing at 350 °C in rev-vdW-DF2. Only bare C atoms and chains become graphite, so any other fragments can jam the face, and delay that by over 100 K. Near or below the simulated amounts of Cu*, DFT's layers rebuild the face or react, so their saturation is unsure, and a real face may go on reacting."}, {"member": "Cu(acac)2", "note": "No temperature can be given in r²SCAN+rVV10. With shared crowding, none. Any metal from the precursor by itself grows at this compound face's rates, though it would soon cover the face, so such growth may be false. As the precursor lands, a ligand already lets go of much of its hold on the metal, so its binding includes that, and its first barriers aren't those of the whole molecule. Whether a search finds such a form is partly chance, and can make similar precursors' binding differ by over 2 eV. The precursor's carbon has no sink in the model's main runs, so any that stays shuts the face, and limits the growth by assumption. A lack of deposition by the precursor alone, or a window's upper end, is therefore no sign that it's stable. In the other limit, if its carbon can also become graphite with no barrier, which may be too easy, the precursor alone still stops up to 650 °C in rev-vdW-DF2. Other residues, or fragments that don't reach bare C, can still shut the face, so that is no sign of stability either. Near or below the simulated amounts of Cu* and O*, DFT's layers rebuild the face or react, so their saturation is unsure, and a real face may go on reacting.", "rev-vdW-DF2": 873.0, "optB88-vdW": 898.0, "RPBE": 873.0}, {"member": "Cu(dmap)2", "note": "No temperature can be given in rev-vdW-DF2, r²SCAN+rVV10, optB88-vdW and RPBE. As the precursor lands, a ligand already lets go of much of its hold on the metal, so its binding includes that, and its first barriers aren't those of the whole molecule. Whether a search finds such a form is partly chance, and can make similar precursors' binding differ by over 2 eV. The precursor's carbon has no sink in the model's main runs, so any that stays shuts the face, and limits the growth by assumption. A lack of deposition by the precursor alone, or a window's upper end, is therefore no sign that it's stable. In the other limit, if its carbon can also become graphite with no barrier, which may be too easy, the precursor alone still stops up to 650 °C in rev-vdW-DF2. Other residues, or fragments that don't reach bare C, can still shut the face, so that is no sign of stability either. Near or below the simulated amounts of Cu*, dmap* and O*, DFT's layers rebuild the face or react, so their saturation is unsure, and a real face may go on reacting."}, {"member": "Cu(hfac)(cod)", "note": "No temperature can be given in rev-vdW-DF2, r²SCAN+rVV10, optB88-vdW and RPBE. As the precursor lands, a ligand already lets go of much of its hold on the metal, so its binding includes that, and its first barriers aren't those of the whole molecule. Whether a search finds such a form is partly chance, and can make similar precursors' binding differ by over 2 eV. The precursor's carbon has no sink in the model's main runs, so any that stays shuts the face, and limits the growth by assumption. A lack of deposition by the precursor alone, or a window's upper end, is therefore no sign that it's stable. In the other limit, if its carbon can also become graphite with no barrier, which may be too easy, the precursor alone still stops up to 650 °C in rev-vdW-DF2. Other residues, or fragments that don't reach bare C, can still shut the face, so that is no sign of stability either. Near or below the simulated amounts of F* and O*, DFT's layers rebuild the face or react, so their saturation is unsure, and a real face may go on reacting."}, {"member": "Cu(hfac)(vtms)", "note": "No temperature can be given in rev-vdW-DF2, r²SCAN+rVV10, optB88-vdW and RPBE. As the precursor lands, a ligand already lets go of much of its hold on the metal, so its binding includes that, and its first barriers aren't those of the whole molecule. Whether a search finds such a form is partly chance, and can make similar precursors' binding differ by over 2 eV. The precursor's carbon has no sink in the model's main runs, so any that stays shuts the face, and limits the growth by assumption. A lack of deposition by the precursor alone, or a window's upper end, is therefore no sign that it's stable. In the other limit, if its carbon can also become graphite with no barrier, which may be too easy, the precursor alone still stops up to 650 °C in rev-vdW-DF2. Other residues, or fragments that don't reach bare C, can still shut the face, so that is no sign of stability either. Near or below the simulated amounts of F* and O*, DFT's layers rebuild the face or react, so their saturation is unsure, and a real face may go on reacting."}, {"member": "Cu(hfac)2", "note": "No temperature can be given in rev-vdW-DF2, r²SCAN+rVV10, optB88-vdW and RPBE. As the precursor lands, a ligand already lets go of much of its hold on the metal, so its binding includes that, and its first barriers aren't those of the whole molecule. Whether a search finds such a form is partly chance, and can make similar precursors' binding differ by over 2 eV. The precursor's carbon has no sink in the model's main runs, so any that stays shuts the face, and limits the growth by assumption. A lack of deposition by the precursor alone, or a window's upper end, is therefore no sign that it's stable. In the other limit, if its carbon can also become graphite with no barrier, which may be too easy, the precursor alone still stops up to 650 °C in rev-vdW-DF2. Other residues, or fragments that don't reach bare C, can still shut the face, so that is no sign of stability either. Near or below the simulated amounts of F* and O*, DFT's layers rebuild the face or react, so their saturation is unsure, and a real face may go on reacting."}, {"member": "[Cu(Me-amd)]2", "note": "With shared crowding, 523 K. Any metal from the precursor by itself grows at this compound face's rates, though it would soon cover the face, so such growth may be false. As the precursor lands, a ligand already lets go of much of its hold on the metal, so its binding includes that, and its first barriers aren't those of the whole molecule. Whether a search finds such a form is partly chance, and can make similar precursors' binding differ by over 2 eV. The precursor's carbon has no sink in the model's main runs, so any that stays shuts the face, and limits the growth by assumption. A lack of deposition by the precursor alone, or a window's upper end, is therefore no sign that it's stable. In the other limit, if its carbon can also become graphite with no barrier, which may be too easy, the precursor alone first goes on depositing at 400 °C in rev-vdW-DF2. Only bare C atoms and chains become graphite, so any other fragments can jam the face, and delay that by over 100 K. Near or below the simulated amounts of Cu*, Me-amd*, C* and N*, DFT's layers rebuild the face or react, so their saturation is unsure, and a real face may go on reacting.", "rev-vdW-DF2": 673.0, "r²SCAN+rVV10": 723.0, "optB88-vdW": 423.0, "RPBE": 523.0}, {"member": "[Cu(iPr-amd)]2", "note": "With shared crowding, 648 K. Any metal from the precursor by itself grows at this compound face's rates, though it would soon cover the face, so such growth may be false. As the precursor lands, a ligand already lets go of much of its hold on the metal, so its binding includes that, and its first barriers aren't those of the whole molecule. Whether a search finds such a form is partly chance, and can make similar precursors' binding differ by over 2 eV. The precursor's carbon has no sink in the model's main runs, so any that stays shuts the face, and limits the growth by assumption. A lack of deposition by the precursor alone, or a window's upper end, is therefore no sign that it's stable. In the other limit, if its carbon can also become graphite with no barrier, which may be too easy, the precursor alone first goes on depositing at 400 °C in rev-vdW-DF2. Only bare C atoms and chains become graphite, so any other fragments can jam the face, and delay that by over 100 K. Near or below the simulated amounts of Cu*, C* and N*, DFT's layers rebuild the face or react, so their saturation is unsure, and a real face may go on reacting.", "rev-vdW-DF2": 598.0, "r²SCAN+rVV10": 498.0, "optB88-vdW": 623.0, "RPBE": 523.0}, {"member": "[CuCl]3", "note": "None up to 923 K in RPBE. For this halide the functionals may err downhill. rev-vdW-DF2's enthalpy of 1/4 [CuCl]4(g) → Cu(s) + 1/2 Cl2(g) at 25 °C is 0.72 eV, 28% under ωB97M-V's 1.00 (which uses the metal's measured sublimation), and optB88-vdW's is near it. So their growth, above all by the precursor alone, may be false or begin too cold. Any metal from the precursor by itself grows at this compound face's rates, though it would soon cover the face, so such growth may be false. In rev-vdW-DF2 CuCl's dose is over 10,000 times its vapour pressure at 50 °C, so it would probably just condense there. The model doesn't let it, so any growth there may be false. Near or below the simulated amounts of Cu* and Cl*, DFT's layers rebuild the face or react, so their saturation is unsure, and a real face may go on reacting.", "rev-vdW-DF2": 748.0, "r²SCAN+rVV10": 798.0, "optB88-vdW": 798.0}, {"member": "[CuI]3", "note": "Perhaps lower in rev-vdW-DF2 and r²SCAN+rVV10. For this halide the functionals may err downhill. rev-vdW-DF2's enthalpy of 1/4 [CuI]4(g) → Cu(s) + 1/2 I2(g) at 25 °C is 0.16 eV, 62% under ωB97M-V's 0.42 (which uses the metal's measured sublimation), and optB88-vdW's is near it. So their growth, above all by the precursor alone, may be false or begin too cold. Any metal from the precursor by itself grows at this compound face's rates, though it would soon cover the face, so such growth may be false. In rev-vdW-DF2 CuI's dose is over 10,000 times its vapour pressure at 50 to 175 °C, so it would probably just condense there. The model doesn't let it, so any growth there may be false. Near or below the simulated amounts of Cu* and I*, DFT's layers rebuild the face or react, so their saturation is unsure, and a real face may go on reacting.", "rev-vdW-DF2": 323.0, "r²SCAN+rVV10": 323.0, "optB88-vdW": 348.0, "RPBE": 498.0}], "agreement": {"margin": 25.0, "all methods but RPBE": {"on_each_member's_sign": {"agree": 6, "disagree": 0}, "on_each_pair's_order": {"agree": 13, "disagree": 1, "too_close_to_tell": 1}}, "all methods": {"on_each_member's_sign": {"agree": 6, "disagree": 0}, "on_each_pair's_order": {"agree": 11, "disagree": 1, "too_close_to_tell": 3}}, "optB88-vdW against rev-vdW-DF2": {"on_each_member's_sign": {"agree": 6, "disagree": 0}, "on_each_pair's_order": {"agree": 13, "disagree": 1, "too_close_to_tell": 1}, "mean_difference": -16.7, "mean_absolute_difference_as_percent_of_the_mean_size": 9.8, "mean_absolute_difference_in_changes_between_members_as_percent_of_their_mean_size": 42.0}, "r²SCAN+rVV10 against rev-vdW-DF2": {"on_each_member's_sign": {"agree": 5, "disagree": 0}, "on_each_pair's_order": {"agree": 10, "disagree": 0}, "mean_difference": 15.0, "mean_absolute_difference_as_percent_of_the_mean_size": 8.6, "mean_absolute_difference_in_changes_between_members_as_percent_of_their_mean_size": 33.3}, "RPBE against rev-vdW-DF2": {"on_each_member's_sign": {"agree": 5, "disagree": 0}, "on_each_pair's_order": {"agree": 6, "disagree": 0, "too_close_to_tell": 4}, "mean_difference": -5.0, "mean_absolute_difference_as_percent_of_the_mean_size": 12.8, "mean_absolute_difference_in_changes_between_members_as_percent_of_their_mean_size": 55.6}}}, {"quantity": "the lowest temperature at which one dose of the precursor by itself leaves a C atom a nm² in broken ligands, in K", "methods_and_checks": ["Our own mean-field simulations of thermal ALD on one face of the film, every 25 °C from 50 to 650 °C, with rate constants from plane-wave DFT: rev-vdW-DF2's structures and vibrations, and each functional's single points. Doses are 10 Pa of the precursor for 2 s and 100 Pa of each co-reactant for 10 s. optB88-vdW is close kin to rev-vdW-DF2, and RPBE has no dispersion, which can give a molecule a false barrier to landing. The model has only the film's own surface and buries free carbon only where a quantity says so, so it can miss the decomposition that ends a real window. It assumes that by-products never return, so that an uphill cycle can run, that a dose of Si or B limits itself, and that just one layer of a compound film can react in a cycle, and mixes freely. It also assumes that H and a co-reactant's own species don't crowd the precursor's, though in DFT's layers they do. Many windows rest on that, so a note gives rev-vdW-DF2's value with shared crowding where it differs. Each cycle has its own list of steps, whose choice can change a carbon-bearing precursor's growth hundreds of times, and decide whether there is any. A full layer can jam, since a step's products need their whole size in it, which can give a false lack of growth. Growth can be very sensitive to those sizes: making one residue 7% smaller cut one cycle's a hundredfold, and giving fragments that differ only in H their own sizes, in place of one, moved some onsets by over 200 K, in several functionals alike. Growth counts as the film's where it's near its composition, the precursor doesn't go on depositing with its residues, and no one foreign solid stays favoured, with over one atom a nm² of its foreign elements on the face, through all the doses (in unlimited growth, the precursor's) of the last cycle, or of most of the last ones where they swing. One usually is after some dose, so a real film may be impure. Growth doesn't count as self-limited where a longer dose of the precursor, or of a co-reactant with Al or Zn, was found to raise the deposit steeply, to several layers. All four functionals put every checked deposition from a halide, a carbonyl or RuO4 too far uphill, by about half of its enthalpy's mean size, so a lack of growth, or etching, may be false even where they agree. This model missed our pass mark against published processes (70% of each outcome right, and temperatures within 50 K, better than guessing their median and 75% in order). So did an earlier version, whose cases guided its changes. It ran at its own doses, on flat faces, and is fitted to no case, but wasn't built blind to any. Growth counted, self-limited or not, at any temperature that the paper tried, unless one foreign solid stayed favoured. The figures are rev-vdW-DF2's. Its new cases are too few for a pass. Of 6 processes that grew the metal, it grew it in 3, but all of those are just old cases with one more dose. In 6 that grew an oxide or a nitride, it grew no metal, but nothing else either. For 7 precursors, its temperatures of decomposition were a mean 219 K from the published ones (42% of the absolute temperature; +162 K with its sign), or 120 K (23%; +40 K) if their carbon can become graphite, against 85 K for guessing their median. Many of the published ones are only upper bounds, and one is disputed. On the old cases, which are no test of the changes, it grew the metal in 19 of the 24 that did (RPBE in 4, and rev-vdW-DF2 in 2 if every adsorbate crowds every other), and wrongly in 3 of the 11 that didn't. It was off by 78 K (16%; +58 K) in 18 lowest reported temperatures of growth, against 47 K for guessing, and by 267 K (50%; +255 K) in 8 of decomposition, or 126 K (24%; +37 K) with graphite, against 86 K. Temperatures outside 50 to 650 °C count as those ends, and without graphite 9 of the 15 precursors didn't decompose below 650 °C. Most of the processes that grew the metal burn the ligands of Ru, Rh or Ir, and none confirms the model's growth from a chloride, or of a silicide or an aluminide. The model also missed our pass mark on published processes for Co, Cu, Ni, Pt, W and four nitrides, with no silicide or aluminide among them. They were listed beforehand, but the model was then changed after runs on closely related cycles, and a few weren't calculated. In rev-vdW-DF2 it grew the metal in 13 of 15 that did (7 if every adsorbate crowds every other, and 4 in RPBE), though two of those were only a Cu precursor's own decomposition. The count stayed at 13 until more of nitrogen's steps were added, which made it 14, but that came after these results had been seen, so the gain is no test. It grew the metal in just 2 of 12 more that had been set aside as poorer tests. It grew a conducting nitride in 2 of 10 that did, and only from 450 °C. Of 28 that gave an oxide, another nitride or nothing, it wrongly grew the conductor in 11 (4 with that crowding), and nothing in 14. With O₂ or O₃ as the only co-reactant, all 12 processes of Co, Cu, Ni and W really gave oxides, but it gave the metal in 7. It was off by a mean 122 K (23% of the absolute temperature; +89 K with its sign) in 11 lowest reported temperatures of growth, most of all on the nitrides, against 79 K for guessing their median. In 11 temperatures of decomposition, many only bounds and none on Cu or Ni, it was off by 264 K (51%; +264 K), or 135 K (26%; +84 K) with graphite, against 66 K. Those figures count as 650 °C the 2 that didn't grow below that, and the 7 that didn't decompose (1 with graphite)."], "members": [{"member": "Cu(P(CH3)3)(acac)", "note": "Perhaps lower in rev-vdW-DF2, r²SCAN+rVV10 and optB88-vdW. Any metal from the precursor by itself grows at this compound face's rates, though it would soon cover the face, so such growth may be false. As the precursor lands, a ligand already lets go of much of its hold on the metal, so its binding includes that, and its first barriers aren't those of the whole molecule. Whether a search finds such a form is partly chance, and can make similar precursors' binding differ by over 2 eV. The precursor's carbon has no sink in the model's main runs, so any that stays shuts the face, and limits the growth by assumption. A lack of deposition by the precursor alone, or a window's upper end, is therefore no sign that it's stable. In the other limit, if its carbon can also become graphite with no barrier, which may be too easy, the precursor alone still stops up to 650 °C in rev-vdW-DF2. Other residues, or fragments that don't reach bare C, can still shut the face, so that is no sign of stability either. Near or below the simulated amounts of Cu* and O*, DFT's layers rebuild the face or react, so their saturation is unsure, and a real face may go on reacting.", "rev-vdW-DF2": 323.0, "r²SCAN+rVV10": 323.0, "optB88-vdW": 323.0, "RPBE": 373.0}, {"member": "Cu(P(CH3)3)Cp", "note": "As the precursor lands, a ligand already lets go of much of its hold on the metal, so its binding includes that, and its first barriers aren't those of the whole molecule. Whether a search finds such a form is partly chance, and can make similar precursors' binding differ by over 2 eV. The precursor's carbon has no sink in the model's main runs, so any that stays shuts the face, and limits the growth by assumption. A lack of deposition by the precursor alone, or a window's upper end, is therefore no sign that it's stable. In the other limit, if its carbon can also become graphite with no barrier, which may be too easy, the precursor alone first goes on depositing at 350 °C in rev-vdW-DF2. Only bare C atoms and chains become graphite, so any other fragments can jam the face, and delay that by over 100 K. Near or below the simulated amounts of Cu*, DFT's layers rebuild the face or react, so their saturation is unsure, and a real face may go on reacting.", "rev-vdW-DF2": 448.0, "r²SCAN+rVV10": 448.0, "optB88-vdW": 473.0, "RPBE": 448.0}, {"member": "Cu(acac)2", "note": "Perhaps lower in rev-vdW-DF2, r²SCAN+rVV10 and optB88-vdW. Any metal from the precursor by itself grows at this compound face's rates, though it would soon cover the face, so such growth may be false. As the precursor lands, a ligand already lets go of much of its hold on the metal, so its binding includes that, and its first barriers aren't those of the whole molecule. Whether a search finds such a form is partly chance, and can make similar precursors' binding differ by over 2 eV. The precursor's carbon has no sink in the model's main runs, so any that stays shuts the face, and limits the growth by assumption. A lack of deposition by the precursor alone, or a window's upper end, is therefore no sign that it's stable. In the other limit, if its carbon can also become graphite with no barrier, which may be too easy, the precursor alone still stops up to 650 °C in rev-vdW-DF2. Other residues, or fragments that don't reach bare C, can still shut the face, so that is no sign of stability either. Near or below the simulated amounts of Cu* and O*, DFT's layers rebuild the face or react, so their saturation is unsure, and a real face may go on reacting.", "rev-vdW-DF2": 323.0, "r²SCAN+rVV10": 323.0, "optB88-vdW": 323.0, "RPBE": 373.0}, {"member": "Cu(dmap)2", "note": "None up to 923 K in RPBE. With shared crowding, none. As the precursor lands, a ligand already lets go of much of its hold on the metal, so its binding includes that, and its first barriers aren't those of the whole molecule. Whether a search finds such a form is partly chance, and can make similar precursors' binding differ by over 2 eV. The precursor's carbon has no sink in the model's main runs, so any that stays shuts the face, and limits the growth by assumption. A lack of deposition by the precursor alone, or a window's upper end, is therefore no sign that it's stable. In the other limit, if its carbon can also become graphite with no barrier, which may be too easy, the precursor alone still stops up to 650 °C in rev-vdW-DF2. Other residues, or fragments that don't reach bare C, can still shut the face, so that is no sign of stability either. Near or below the simulated amounts of Cu*, dmap* and O*, DFT's layers rebuild the face or react, so their saturation is unsure, and a real face may go on reacting.", "rev-vdW-DF2": 423.0, "r²SCAN+rVV10": 423.0, "optB88-vdW": 398.0}, {"member": "Cu(hfac)(cod)", "note": "Perhaps lower in rev-vdW-DF2, r²SCAN+rVV10, optB88-vdW and RPBE. As the precursor lands, a ligand already lets go of much of its hold on the metal, so its binding includes that, and its first barriers aren't those of the whole molecule. Whether a search finds such a form is partly chance, and can make similar precursors' binding differ by over 2 eV. The precursor's carbon has no sink in the model's main runs, so any that stays shuts the face, and limits the growth by assumption. A lack of deposition by the precursor alone, or a window's upper end, is therefore no sign that it's stable. In the other limit, if its carbon can also become graphite with no barrier, which may be too easy, the precursor alone still stops up to 650 °C in rev-vdW-DF2. Other residues, or fragments that don't reach bare C, can still shut the face, so that is no sign of stability either. Near or below the simulated amounts of F* and O*, DFT's layers rebuild the face or react, so their saturation is unsure, and a real face may go on reacting.", "rev-vdW-DF2": 323.0, "r²SCAN+rVV10": 323.0, "optB88-vdW": 323.0, "RPBE": 323.0}, {"member": "Cu(hfac)(vtms)", "note": "Perhaps lower in rev-vdW-DF2, r²SCAN+rVV10, optB88-vdW and RPBE. As the precursor lands, a ligand already lets go of much of its hold on the metal, so its binding includes that, and its first barriers aren't those of the whole molecule. Whether a search finds such a form is partly chance, and can make similar precursors' binding differ by over 2 eV. The precursor's carbon has no sink in the model's main runs, so any that stays shuts the face, and limits the growth by assumption. A lack of deposition by the precursor alone, or a window's upper end, is therefore no sign that it's stable. In the other limit, if its carbon can also become graphite with no barrier, which may be too easy, the precursor alone still stops up to 650 °C in rev-vdW-DF2. Other residues, or fragments that don't reach bare C, can still shut the face, so that is no sign of stability either. Near or below the simulated amounts of F* and O*, DFT's layers rebuild the face or react, so their saturation is unsure, and a real face may go on reacting.", "rev-vdW-DF2": 323.0, "r²SCAN+rVV10": 323.0, "optB88-vdW": 323.0, "RPBE": 323.0}, {"member": "Cu(hfac)2", "note": "Perhaps lower in rev-vdW-DF2, r²SCAN+rVV10, optB88-vdW and RPBE. As the precursor lands, a ligand already lets go of much of its hold on the metal, so its binding includes that, and its first barriers aren't those of the whole molecule. Whether a search finds such a form is partly chance, and can make similar precursors' binding differ by over 2 eV. The precursor's carbon has no sink in the model's main runs, so any that stays shuts the face, and limits the growth by assumption. A lack of deposition by the precursor alone, or a window's upper end, is therefore no sign that it's stable. In the other limit, if its carbon can also become graphite with no barrier, which may be too easy, the precursor alone still stops up to 650 °C in rev-vdW-DF2. Other residues, or fragments that don't reach bare C, can still shut the face, so that is no sign of stability either. Near or below the simulated amounts of F* and O*, DFT's layers rebuild the face or react, so their saturation is unsure, and a real face may go on reacting.", "rev-vdW-DF2": 323.0, "r²SCAN+rVV10": 323.0, "optB88-vdW": 323.0, "RPBE": 323.0}, {"member": "[Cu(Me-amd)]2", "note": "Any metal from the precursor by itself grows at this compound face's rates, though it would soon cover the face, so such growth may be false. As the precursor lands, a ligand already lets go of much of its hold on the metal, so its binding includes that, and its first barriers aren't those of the whole molecule. Whether a search finds such a form is partly chance, and can make similar precursors' binding differ by over 2 eV. The precursor's carbon has no sink in the model's main runs, so any that stays shuts the face, and limits the growth by assumption. A lack of deposition by the precursor alone, or a window's upper end, is therefore no sign that it's stable. In the other limit, if its carbon can also become graphite with no barrier, which may be too easy, the precursor alone first goes on depositing at 400 °C in rev-vdW-DF2. Only bare C atoms and chains become graphite, so any other fragments can jam the face, and delay that by over 100 K. Near or below the simulated amounts of Cu*, Me-amd*, C* and N*, DFT's layers rebuild the face or react, so their saturation is unsure, and a real face may go on reacting.", "rev-vdW-DF2": 398.0, "r²SCAN+rVV10": 373.0, "optB88-vdW": 398.0, "RPBE": 448.0}, {"member": "[Cu(iPr-amd)]2", "note": "With shared crowding, 498 K. Any metal from the precursor by itself grows at this compound face's rates, though it would soon cover the face, so such growth may be false. As the precursor lands, a ligand already lets go of much of its hold on the metal, so its binding includes that, and its first barriers aren't those of the whole molecule. Whether a search finds such a form is partly chance, and can make similar precursors' binding differ by over 2 eV. The precursor's carbon has no sink in the model's main runs, so any that stays shuts the face, and limits the growth by assumption. A lack of deposition by the precursor alone, or a window's upper end, is therefore no sign that it's stable. In the other limit, if its carbon can also become graphite with no barrier, which may be too easy, the precursor alone first goes on depositing at 400 °C in rev-vdW-DF2. Only bare C atoms and chains become graphite, so any other fragments can jam the face, and delay that by over 100 K. Near or below the simulated amounts of Cu*, C* and N*, DFT's layers rebuild the face or react, so their saturation is unsure, and a real face may go on reacting.", "rev-vdW-DF2": 398.0, "r²SCAN+rVV10": 423.0, "optB88-vdW": 398.0, "RPBE": 448.0}], "agreement": {"margin": 25.0, "all methods but RPBE": {"on_each_member's_sign": {"agree": 9, "disagree": 0}, "on_each_pair's_order": {"agree": 21, "disagree": 0, "too_close_to_tell": 15}}, "all methods": {"on_each_member's_sign": {"agree": 9, "disagree": 0}, "on_each_pair's_order": {"agree": 20, "disagree": 0, "too_close_to_tell": 16}}, "r²SCAN+rVV10 against rev-vdW-DF2": {"on_each_member's_sign": {"agree": 9, "disagree": 0}, "on_each_pair's_order": {"agree": 21, "disagree": 0, "too_close_to_tell": 15}, "mean_difference": 0.0, "mean_absolute_difference_as_percent_of_the_mean_size": 1.5, "mean_absolute_difference_in_changes_between_members_as_percent_of_their_mean_size": 19.5}, "optB88-vdW against rev-vdW-DF2": {"on_each_member's_sign": {"agree": 9, "disagree": 0}, "on_each_pair's_order": {"agree": 22, "disagree": 0, "too_close_to_tell": 14}, "mean_difference": 0.0, "mean_absolute_difference_as_percent_of_the_mean_size": 1.5, "mean_absolute_difference_in_changes_between_members_as_percent_of_their_mean_size": 19.5}, "RPBE against rev-vdW-DF2": {"on_each_member's_sign": {"agree": 8, "disagree": 0}, "on_each_pair's_order": {"agree": 15, "disagree": 0, "too_close_to_tell": 13}, "mean_difference": 25.0, "mean_absolute_difference_as_percent_of_the_mean_size": 7.0, "mean_absolute_difference_in_changes_between_members_as_percent_of_their_mean_size": 54.2}}}, {"quantity": "the lowest temperature at which the precursor by itself goes on depositing if its carbon can also become graphite with no barrier, in K", "methods_and_checks": ["Our own mean-field simulations of thermal ALD on one face of the film, every 25 °C from 50 to 650 °C, with rate constants from plane-wave DFT: rev-vdW-DF2's structures and vibrations, and each functional's single points. Doses are 10 Pa of the precursor for 2 s and 100 Pa of each co-reactant for 10 s. optB88-vdW is close kin to rev-vdW-DF2, and RPBE has no dispersion, which can give a molecule a false barrier to landing. The model has only the film's own surface and buries free carbon only where a quantity says so, so it can miss the decomposition that ends a real window. It assumes that by-products never return, so that an uphill cycle can run, that a dose of Si or B limits itself, and that just one layer of a compound film can react in a cycle, and mixes freely. It also assumes that H and a co-reactant's own species don't crowd the precursor's, though in DFT's layers they do. Many windows rest on that, so a note gives rev-vdW-DF2's value with shared crowding where it differs. Each cycle has its own list of steps, whose choice can change a carbon-bearing precursor's growth hundreds of times, and decide whether there is any. A full layer can jam, since a step's products need their whole size in it, which can give a false lack of growth. Growth can be very sensitive to those sizes: making one residue 7% smaller cut one cycle's a hundredfold, and giving fragments that differ only in H their own sizes, in place of one, moved some onsets by over 200 K, in several functionals alike. Growth counts as the film's where it's near its composition, the precursor doesn't go on depositing with its residues, and no one foreign solid stays favoured, with over one atom a nm² of its foreign elements on the face, through all the doses (in unlimited growth, the precursor's) of the last cycle, or of most of the last ones where they swing. One usually is after some dose, so a real film may be impure. Growth doesn't count as self-limited where a longer dose of the precursor, or of a co-reactant with Al or Zn, was found to raise the deposit steeply, to several layers. All four functionals put every checked deposition from a halide, a carbonyl or RuO4 too far uphill, by about half of its enthalpy's mean size, so a lack of growth, or etching, may be false even where they agree. This model missed our pass mark against published processes (70% of each outcome right, and temperatures within 50 K, better than guessing their median and 75% in order). So did an earlier version, whose cases guided its changes. It ran at its own doses, on flat faces, and is fitted to no case, but wasn't built blind to any. Growth counted, self-limited or not, at any temperature that the paper tried, unless one foreign solid stayed favoured. The figures are rev-vdW-DF2's. Its new cases are too few for a pass. Of 6 processes that grew the metal, it grew it in 3, but all of those are just old cases with one more dose. In 6 that grew an oxide or a nitride, it grew no metal, but nothing else either. For 7 precursors, its temperatures of decomposition were a mean 219 K from the published ones (42% of the absolute temperature; +162 K with its sign), or 120 K (23%; +40 K) if their carbon can become graphite, against 85 K for guessing their median. Many of the published ones are only upper bounds, and one is disputed. On the old cases, which are no test of the changes, it grew the metal in 19 of the 24 that did (RPBE in 4, and rev-vdW-DF2 in 2 if every adsorbate crowds every other), and wrongly in 3 of the 11 that didn't. It was off by 78 K (16%; +58 K) in 18 lowest reported temperatures of growth, against 47 K for guessing, and by 267 K (50%; +255 K) in 8 of decomposition, or 126 K (24%; +37 K) with graphite, against 86 K. Temperatures outside 50 to 650 °C count as those ends, and without graphite 9 of the 15 precursors didn't decompose below 650 °C. Most of the processes that grew the metal burn the ligands of Ru, Rh or Ir, and none confirms the model's growth from a chloride, or of a silicide or an aluminide. The model also missed our pass mark on published processes for Co, Cu, Ni, Pt, W and four nitrides, with no silicide or aluminide among them. They were listed beforehand, but the model was then changed after runs on closely related cycles, and a few weren't calculated. In rev-vdW-DF2 it grew the metal in 13 of 15 that did (7 if every adsorbate crowds every other, and 4 in RPBE), though two of those were only a Cu precursor's own decomposition. The count stayed at 13 until more of nitrogen's steps were added, which made it 14, but that came after these results had been seen, so the gain is no test. It grew the metal in just 2 of 12 more that had been set aside as poorer tests. It grew a conducting nitride in 2 of 10 that did, and only from 450 °C. Of 28 that gave an oxide, another nitride or nothing, it wrongly grew the conductor in 11 (4 with that crowding), and nothing in 14. With O₂ or O₃ as the only co-reactant, all 12 processes of Co, Cu, Ni and W really gave oxides, but it gave the metal in 7. It was off by a mean 122 K (23% of the absolute temperature; +89 K with its sign) in 11 lowest reported temperatures of growth, most of all on the nitrides, against 79 K for guessing their median. In 11 temperatures of decomposition, many only bounds and none on Cu or Ni, it was off by 264 K (51%; +264 K), or 135 K (26%; +84 K) with graphite, against 66 K. Those figures count as 650 °C the 2 that didn't grow below that, and the 7 that didn't decompose (1 with graphite)."], "members": [{"member": "Cu(P(CH3)3)(acac)", "note": "No temperature can be given in rev-vdW-DF2, r²SCAN+rVV10, optB88-vdW and RPBE. Any metal from the precursor by itself grows at this compound face's rates, though it would soon cover the face, so such growth may be false. As the precursor lands, a ligand already lets go of much of its hold on the metal, so its binding includes that, and its first barriers aren't those of the whole molecule. Whether a search finds such a form is partly chance, and can make similar precursors' binding differ by over 2 eV. The precursor's carbon has no sink in the model's main runs, so any that stays shuts the face, and limits the growth by assumption. A lack of deposition by the precursor alone, or a window's upper end, is therefore no sign that it's stable. In the other limit, if its carbon can also become graphite with no barrier, which may be too easy, the precursor alone still stops up to 650 °C in rev-vdW-DF2. Other residues, or fragments that don't reach bare C, can still shut the face, so that is no sign of stability either. Near or below the simulated amounts of Cu* and O*, DFT's layers rebuild the face or react, so their saturation is unsure, and a real face may go on reacting."}, {"member": "Cu(P(CH3)3)Cp", "note": "With shared crowding, 648 K. As the precursor lands, a ligand already lets go of much of its hold on the metal, so its binding includes that, and its first barriers aren't those of the whole molecule. Whether a search finds such a form is partly chance, and can make similar precursors' binding differ by over 2 eV. The precursor's carbon has no sink in the model's main runs, so any that stays shuts the face, and limits the growth by assumption. A lack of deposition by the precursor alone, or a window's upper end, is therefore no sign that it's stable. In the other limit, if its carbon can also become graphite with no barrier, which may be too easy, the precursor alone first goes on depositing at 350 °C in rev-vdW-DF2. Only bare C atoms and chains become graphite, so any other fragments can jam the face, and delay that by over 100 K. Near or below the simulated amounts of Cu*, DFT's layers rebuild the face or react, so their saturation is unsure, and a real face may go on reacting.", "rev-vdW-DF2": 623.0, "r²SCAN+rVV10": 673.0, "optB88-vdW": 598.0, "RPBE": 648.0}, {"member": "Cu(acac)2", "note": "No temperature can be given in rev-vdW-DF2, r²SCAN+rVV10, optB88-vdW and RPBE. Any metal from the precursor by itself grows at this compound face's rates, though it would soon cover the face, so such growth may be false. As the precursor lands, a ligand already lets go of much of its hold on the metal, so its binding includes that, and its first barriers aren't those of the whole molecule. Whether a search finds such a form is partly chance, and can make similar precursors' binding differ by over 2 eV. The precursor's carbon has no sink in the model's main runs, so any that stays shuts the face, and limits the growth by assumption. A lack of deposition by the precursor alone, or a window's upper end, is therefore no sign that it's stable. In the other limit, if its carbon can also become graphite with no barrier, which may be too easy, the precursor alone still stops up to 650 °C in rev-vdW-DF2. Other residues, or fragments that don't reach bare C, can still shut the face, so that is no sign of stability either. Near or below the simulated amounts of Cu* and O*, DFT's layers rebuild the face or react, so their saturation is unsure, and a real face may go on reacting."}, {"member": "Cu(dmap)2", "note": "No temperature can be given in rev-vdW-DF2, r²SCAN+rVV10, optB88-vdW and RPBE. As the precursor lands, a ligand already lets go of much of its hold on the metal, so its binding includes that, and its first barriers aren't those of the whole molecule. Whether a search finds such a form is partly chance, and can make similar precursors' binding differ by over 2 eV. The precursor's carbon has no sink in the model's main runs, so any that stays shuts the face, and limits the growth by assumption. A lack of deposition by the precursor alone, or a window's upper end, is therefore no sign that it's stable. In the other limit, if its carbon can also become graphite with no barrier, which may be too easy, the precursor alone still stops up to 650 °C in rev-vdW-DF2. Other residues, or fragments that don't reach bare C, can still shut the face, so that is no sign of stability either. Near or below the simulated amounts of Cu*, dmap* and O*, DFT's layers rebuild the face or react, so their saturation is unsure, and a real face may go on reacting."}, {"member": "Cu(hfac)(cod)", "note": "No temperature can be given in rev-vdW-DF2, r²SCAN+rVV10, optB88-vdW and RPBE. As the precursor lands, a ligand already lets go of much of its hold on the metal, so its binding includes that, and its first barriers aren't those of the whole molecule. Whether a search finds such a form is partly chance, and can make similar precursors' binding differ by over 2 eV. The precursor's carbon has no sink in the model's main runs, so any that stays shuts the face, and limits the growth by assumption. A lack of deposition by the precursor alone, or a window's upper end, is therefore no sign that it's stable. In the other limit, if its carbon can also become graphite with no barrier, which may be too easy, the precursor alone still stops up to 650 °C in rev-vdW-DF2. Other residues, or fragments that don't reach bare C, can still shut the face, so that is no sign of stability either. Near or below the simulated amounts of F* and O*, DFT's layers rebuild the face or react, so their saturation is unsure, and a real face may go on reacting."}, {"member": "Cu(hfac)(vtms)", "note": "No temperature can be given in rev-vdW-DF2, r²SCAN+rVV10, optB88-vdW and RPBE. As the precursor lands, a ligand already lets go of much of its hold on the metal, so its binding includes that, and its first barriers aren't those of the whole molecule. Whether a search finds such a form is partly chance, and can make similar precursors' binding differ by over 2 eV. The precursor's carbon has no sink in the model's main runs, so any that stays shuts the face, and limits the growth by assumption. A lack of deposition by the precursor alone, or a window's upper end, is therefore no sign that it's stable. In the other limit, if its carbon can also become graphite with no barrier, which may be too easy, the precursor alone still stops up to 650 °C in rev-vdW-DF2. Other residues, or fragments that don't reach bare C, can still shut the face, so that is no sign of stability either. Near or below the simulated amounts of F* and O*, DFT's layers rebuild the face or react, so their saturation is unsure, and a real face may go on reacting."}, {"member": "Cu(hfac)2", "note": "No temperature can be given in rev-vdW-DF2, r²SCAN+rVV10, optB88-vdW and RPBE. As the precursor lands, a ligand already lets go of much of its hold on the metal, so its binding includes that, and its first barriers aren't those of the whole molecule. Whether a search finds such a form is partly chance, and can make similar precursors' binding differ by over 2 eV. The precursor's carbon has no sink in the model's main runs, so any that stays shuts the face, and limits the growth by assumption. A lack of deposition by the precursor alone, or a window's upper end, is therefore no sign that it's stable. In the other limit, if its carbon can also become graphite with no barrier, which may be too easy, the precursor alone still stops up to 650 °C in rev-vdW-DF2. Other residues, or fragments that don't reach bare C, can still shut the face, so that is no sign of stability either. Near or below the simulated amounts of F* and O*, DFT's layers rebuild the face or react, so their saturation is unsure, and a real face may go on reacting."}, {"member": "[Cu(Me-amd)]2", "note": "With shared crowding, 523 K. Any metal from the precursor by itself grows at this compound face's rates, though it would soon cover the face, so such growth may be false. As the precursor lands, a ligand already lets go of much of its hold on the metal, so its binding includes that, and its first barriers aren't those of the whole molecule. Whether a search finds such a form is partly chance, and can make similar precursors' binding differ by over 2 eV. The precursor's carbon has no sink in the model's main runs, so any that stays shuts the face, and limits the growth by assumption. A lack of deposition by the precursor alone, or a window's upper end, is therefore no sign that it's stable. In the other limit, if its carbon can also become graphite with no barrier, which may be too easy, the precursor alone first goes on depositing at 400 °C in rev-vdW-DF2. Only bare C atoms and chains become graphite, so any other fragments can jam the face, and delay that by over 100 K. Near or below the simulated amounts of Cu*, Me-amd*, C* and N*, DFT's layers rebuild the face or react, so their saturation is unsure, and a real face may go on reacting.", "rev-vdW-DF2": 673.0, "r²SCAN+rVV10": 723.0, "optB88-vdW": 423.0, "RPBE": 523.0}, {"member": "[Cu(iPr-amd)]2", "note": "With shared crowding, 698 K. Any metal from the precursor by itself grows at this compound face's rates, though it would soon cover the face, so such growth may be false. As the precursor lands, a ligand already lets go of much of its hold on the metal, so its binding includes that, and its first barriers aren't those of the whole molecule. Whether a search finds such a form is partly chance, and can make similar precursors' binding differ by over 2 eV. The precursor's carbon has no sink in the model's main runs, so any that stays shuts the face, and limits the growth by assumption. A lack of deposition by the precursor alone, or a window's upper end, is therefore no sign that it's stable. In the other limit, if its carbon can also become graphite with no barrier, which may be too easy, the precursor alone first goes on depositing at 400 °C in rev-vdW-DF2. Only bare C atoms and chains become graphite, so any other fragments can jam the face, and delay that by over 100 K. Near or below the simulated amounts of Cu*, C* and N*, DFT's layers rebuild the face or react, so their saturation is unsure, and a real face may go on reacting.", "rev-vdW-DF2": 673.0, "r²SCAN+rVV10": 498.0, "optB88-vdW": 723.0, "RPBE": 523.0}], "agreement": {"margin": 25.0, "all methods but RPBE": {"on_each_member's_sign": {"agree": 3, "disagree": 0}, "on_each_pair's_order": {"agree": 0, "disagree": 3}}, "all methods": {"on_each_member's_sign": {"agree": 3, "disagree": 0}, "on_each_pair's_order": {"agree": 0, "disagree": 3}}, "r²SCAN+rVV10 against rev-vdW-DF2": {"on_each_member's_sign": {"agree": 3, "disagree": 0}, "on_each_pair's_order": {"agree": 1, "disagree": 1, "too_close_to_tell": 1}, "mean_difference": -25.0, "mean_absolute_difference_as_percent_of_the_mean_size": 14.0, "mean_absolute_difference_in_changes_between_members_as_percent_of_their_mean_size": 450.0}, "optB88-vdW against rev-vdW-DF2": {"on_each_member's_sign": {"agree": 3, "disagree": 0}, "on_each_pair's_order": {"agree": 1, "disagree": 1, "too_close_to_tell": 1}, "mean_difference": -75.0, "mean_absolute_difference_as_percent_of_the_mean_size": 16.5, "mean_absolute_difference_in_changes_between_members_as_percent_of_their_mean_size": 600.0}, "RPBE against rev-vdW-DF2": {"on_each_member's_sign": {"agree": 3, "disagree": 0}, "on_each_pair's_order": {"agree": 0, "disagree": 2, "too_close_to_tell": 1}, "mean_difference": -91.7, "mean_absolute_difference_as_percent_of_the_mean_size": 16.5, "mean_absolute_difference_in_changes_between_members_as_percent_of_their_mean_size": 350.0}}}, {"quantity": "the width of the film's window of self-limited growth up to 400 °C, in K (25 for each temperature in it)", "methods_and_checks": ["Our own mean-field simulations of thermal ALD on one face of the film, every 25 °C from 50 to 650 °C, with rate constants from plane-wave DFT: rev-vdW-DF2's structures and vibrations, and each functional's single points. Doses are 10 Pa of the precursor for 2 s and 100 Pa of each co-reactant for 10 s. optB88-vdW is close kin to rev-vdW-DF2, and RPBE has no dispersion, which can give a molecule a false barrier to landing. The model has only the film's own surface and buries free carbon only where a quantity says so, so it can miss the decomposition that ends a real window. It assumes that by-products never return, so that an uphill cycle can run, that a dose of Si or B limits itself, and that just one layer of a compound film can react in a cycle, and mixes freely. It also assumes that H and a co-reactant's own species don't crowd the precursor's, though in DFT's layers they do. Many windows rest on that, so a note gives rev-vdW-DF2's value with shared crowding where it differs. Each cycle has its own list of steps, whose choice can change a carbon-bearing precursor's growth hundreds of times, and decide whether there is any. A full layer can jam, since a step's products need their whole size in it, which can give a false lack of growth. Growth can be very sensitive to those sizes: making one residue 7% smaller cut one cycle's a hundredfold, and giving fragments that differ only in H their own sizes, in place of one, moved some onsets by over 200 K, in several functionals alike. Growth counts as the film's where it's near its composition, the precursor doesn't go on depositing with its residues, and no one foreign solid stays favoured, with over one atom a nm² of its foreign elements on the face, through all the doses (in unlimited growth, the precursor's) of the last cycle, or of most of the last ones where they swing. One usually is after some dose, so a real film may be impure. Growth doesn't count as self-limited where a longer dose of the precursor, or of a co-reactant with Al or Zn, was found to raise the deposit steeply, to several layers. All four functionals put every checked deposition from a halide, a carbonyl or RuO4 too far uphill, by about half of its enthalpy's mean size, so a lack of growth, or etching, may be false even where they agree. This model missed our pass mark against published processes (70% of each outcome right, and temperatures within 50 K, better than guessing their median and 75% in order). So did an earlier version, whose cases guided its changes. It ran at its own doses, on flat faces, and is fitted to no case, but wasn't built blind to any. Growth counted, self-limited or not, at any temperature that the paper tried, unless one foreign solid stayed favoured. The figures are rev-vdW-DF2's. Its new cases are too few for a pass. Of 6 processes that grew the metal, it grew it in 3, but all of those are just old cases with one more dose. In 6 that grew an oxide or a nitride, it grew no metal, but nothing else either. For 7 precursors, its temperatures of decomposition were a mean 219 K from the published ones (42% of the absolute temperature; +162 K with its sign), or 120 K (23%; +40 K) if their carbon can become graphite, against 85 K for guessing their median. Many of the published ones are only upper bounds, and one is disputed. On the old cases, which are no test of the changes, it grew the metal in 19 of the 24 that did (RPBE in 4, and rev-vdW-DF2 in 2 if every adsorbate crowds every other), and wrongly in 3 of the 11 that didn't. It was off by 78 K (16%; +58 K) in 18 lowest reported temperatures of growth, against 47 K for guessing, and by 267 K (50%; +255 K) in 8 of decomposition, or 126 K (24%; +37 K) with graphite, against 86 K. Temperatures outside 50 to 650 °C count as those ends, and without graphite 9 of the 15 precursors didn't decompose below 650 °C. Most of the processes that grew the metal burn the ligands of Ru, Rh or Ir, and none confirms the model's growth from a chloride, or of a silicide or an aluminide. The model also missed our pass mark on published processes for Co, Cu, Ni, Pt, W and four nitrides, with no silicide or aluminide among them. They were listed beforehand, but the model was then changed after runs on closely related cycles, and a few weren't calculated. In rev-vdW-DF2 it grew the metal in 13 of 15 that did (7 if every adsorbate crowds every other, and 4 in RPBE), though two of those were only a Cu precursor's own decomposition. The count stayed at 13 until more of nitrogen's steps were added, which made it 14, but that came after these results had been seen, so the gain is no test. It grew the metal in just 2 of 12 more that had been set aside as poorer tests. It grew a conducting nitride in 2 of 10 that did, and only from 450 °C. Of 28 that gave an oxide, another nitride or nothing, it wrongly grew the conductor in 11 (4 with that crowding), and nothing in 14. With O₂ or O₃ as the only co-reactant, all 12 processes of Co, Cu, Ni and W really gave oxides, but it gave the metal in 7. It was off by a mean 122 K (23% of the absolute temperature; +89 K with its sign) in 11 lowest reported temperatures of growth, most of all on the nitrides, against 79 K for guessing their median. In 11 temperatures of decomposition, many only bounds and none on Cu or Ni, it was off by 264 K (51%; +264 K), or 135 K (26%; +84 K) with graphite, against 66 K. Those figures count as 650 °C the 2 that didn't grow below that, and the 7 that didn't decompose (1 with graphite)."], "members": [{"member": "Cu(P(CH3)3)(acac)", "note": "Any metal from the precursor by itself grows at this compound face's rates, though it would soon cover the face, so such growth may be false. As the precursor lands, a ligand already lets go of much of its hold on the metal, so its binding includes that, and its first barriers aren't those of the whole molecule. Whether a search finds such a form is partly chance, and can make similar precursors' binding differ by over 2 eV. The precursor's carbon has no sink in the model's main runs, so any that stays shuts the face, and limits the growth by assumption. A lack of deposition by the precursor alone, or a window's upper end, is therefore no sign that it's stable. In the other limit, if its carbon can also become graphite with no barrier, which may be too easy, the precursor alone still stops up to 650 °C in rev-vdW-DF2. Other residues, or fragments that don't reach bare C, can still shut the face, so that is no sign of stability either. At 200 °C in r²SCAN+rVV10, where no growth is given, Cu starts to deposit within 200 more cycles, though perhaps not as the pure film. A functional was run so long at one temperature at most, so growth may start late at others too. At 225 to 250 °C in r²SCAN+rVV10 the cycles don't settle, but swing, and their mean is given. Such swings need the model's uniform layer, and may not be real. In rev-vdW-DF2 at 175 °C a dose converts or removes nearly all of the main solid in the one layer within reach, so with a deeper reach it might go on. Near or below the simulated amounts of Cu* and O*, DFT's layers rebuild the face or react, so their saturation is unsure, and a real face may go on reacting.", "rev-vdW-DF2": 0.0, "r²SCAN+rVV10": 0.0, "optB88-vdW": 0.0, "RPBE": 0.0}, {"member": "Cu(P(CH3)3)Cp", "note": "As the precursor lands, a ligand already lets go of much of its hold on the metal, so its binding includes that, and its first barriers aren't those of the whole molecule. Whether a search finds such a form is partly chance, and can make similar precursors' binding differ by over 2 eV. The precursor's carbon has no sink in the model's main runs, so any that stays shuts the face, and limits the growth by assumption. A lack of deposition by the precursor alone, or a window's upper end, is therefore no sign that it's stable. In the other limit, if its carbon can also become graphite with no barrier, which may be too easy, the precursor alone first goes on depositing at 350 °C in rev-vdW-DF2. Only bare C atoms and chains become graphite, so any other fragments can jam the face, and delay that by over 100 K. Growth counts as self-limited at 625 to 650 °C in optB88-vdW, though it's unlimited at a lower temperature. Only thresholds tell the two apart, so it may still rise in step with the dose. At 475 °C in optB88-vdW the cycles don't settle, but swing, and their mean is given. Such swings need the model's uniform layer, and may not be real. In rev-vdW-DF2 at 200 to 400 °C a dose converts or removes nearly all of the main solid in the one layer within reach, so with a deeper reach it might go on. Near or below the simulated amounts of Cu*, DFT's layers rebuild the face or react, so their saturation is unsure, and a real face may go on reacting.", "rev-vdW-DF2": 0.0, "r²SCAN+rVV10": 0.0, "optB88-vdW": 0.0, "RPBE": 0.0}, {"member": "Cu(acac)2", "note": "Any metal from the precursor by itself grows at this compound face's rates, though it would soon cover the face, so such growth may be false. As the precursor lands, a ligand already lets go of much of its hold on the metal, so its binding includes that, and its first barriers aren't those of the whole molecule. Whether a search finds such a form is partly chance, and can make similar precursors' binding differ by over 2 eV. The precursor's carbon has no sink in the model's main runs, so any that stays shuts the face, and limits the growth by assumption. A lack of deposition by the precursor alone, or a window's upper end, is therefore no sign that it's stable. In the other limit, if its carbon can also become graphite with no barrier, which may be too easy, the precursor alone still stops up to 650 °C in rev-vdW-DF2. Other residues, or fragments that don't reach bare C, can still shut the face, so that is no sign of stability either. At 200 °C in r²SCAN+rVV10, where no growth is given, Cu starts to deposit within 200 more cycles, though perhaps not as the pure film. A functional was run so long at one temperature at most, so growth may start late at others too. At 225 to 275 °C in r²SCAN+rVV10; 325 °C in optB88-vdW; 300 to 375 °C in RPBE the cycles don't settle, but swing, and their mean is given. Such swings need the model's uniform layer, and may not be real. Near or below the simulated amounts of Cu* and O*, DFT's layers rebuild the face or react, so their saturation is unsure, and a real face may go on reacting.", "rev-vdW-DF2": 0.0, "r²SCAN+rVV10": 0.0, "optB88-vdW": 0.0, "RPBE": 0.0}, {"member": "Cu(dmap)2", "note": "As the precursor lands, a ligand already lets go of much of its hold on the metal, so its binding includes that, and its first barriers aren't those of the whole molecule. Whether a search finds such a form is partly chance, and can make similar precursors' binding differ by over 2 eV. The precursor's carbon has no sink in the model's main runs, so any that stays shuts the face, and limits the growth by assumption. A lack of deposition by the precursor alone, or a window's upper end, is therefore no sign that it's stable. In the other limit, if its carbon can also become graphite with no barrier, which may be too easy, the precursor alone still stops up to 650 °C in rev-vdW-DF2. Other residues, or fragments that don't reach bare C, can still shut the face, so that is no sign of stability either. In rev-vdW-DF2 at 300 to 325 °C a dose converts or removes nearly all of the main solid in the one layer within reach, so with a deeper reach it might go on. Near or below the simulated amounts of Cu*, dmap* and O*, DFT's layers rebuild the face or react, so their saturation is unsure, and a real face may go on reacting.", "rev-vdW-DF2": 0.0, "r²SCAN+rVV10": 0.0, "optB88-vdW": 0.0, "RPBE": 0.0}, {"member": "Cu(hfac)(cod)", "note": "As the precursor lands, a ligand already lets go of much of its hold on the metal, so its binding includes that, and its first barriers aren't those of the whole molecule. Whether a search finds such a form is partly chance, and can make similar precursors' binding differ by over 2 eV. The precursor's carbon has no sink in the model's main runs, so any that stays shuts the face, and limits the growth by assumption. A lack of deposition by the precursor alone, or a window's upper end, is therefore no sign that it's stable. In the other limit, if its carbon can also become graphite with no barrier, which may be too easy, the precursor alone still stops up to 650 °C in rev-vdW-DF2. Other residues, or fragments that don't reach bare C, can still shut the face, so that is no sign of stability either. Near or below the simulated amounts of F* and O*, DFT's layers rebuild the face or react, so their saturation is unsure, and a real face may go on reacting.", "rev-vdW-DF2": 0.0, "r²SCAN+rVV10": 0.0, "optB88-vdW": 0.0, "RPBE": 0.0}, {"member": "Cu(hfac)(vtms)", "note": "As the precursor lands, a ligand already lets go of much of its hold on the metal, so its binding includes that, and its first barriers aren't those of the whole molecule. Whether a search finds such a form is partly chance, and can make similar precursors' binding differ by over 2 eV. The precursor's carbon has no sink in the model's main runs, so any that stays shuts the face, and limits the growth by assumption. A lack of deposition by the precursor alone, or a window's upper end, is therefore no sign that it's stable. In the other limit, if its carbon can also become graphite with no barrier, which may be too easy, the precursor alone still stops up to 650 °C in rev-vdW-DF2. Other residues, or fragments that don't reach bare C, can still shut the face, so that is no sign of stability either. Near or below the simulated amounts of F* and O*, DFT's layers rebuild the face or react, so their saturation is unsure, and a real face may go on reacting.", "rev-vdW-DF2": 0.0, "r²SCAN+rVV10": 0.0, "optB88-vdW": 0.0, "RPBE": 0.0}, {"member": "Cu(hfac)2", "note": "As the precursor lands, a ligand already lets go of much of its hold on the metal, so its binding includes that, and its first barriers aren't those of the whole molecule. Whether a search finds such a form is partly chance, and can make similar precursors' binding differ by over 2 eV. The precursor's carbon has no sink in the model's main runs, so any that stays shuts the face, and limits the growth by assumption. A lack of deposition by the precursor alone, or a window's upper end, is therefore no sign that it's stable. In the other limit, if its carbon can also become graphite with no barrier, which may be too easy, the precursor alone still stops up to 650 °C in rev-vdW-DF2. Other residues, or fragments that don't reach bare C, can still shut the face, so that is no sign of stability either. At 325 to 375 °C in RPBE the cycles don't settle, but swing, and their mean is given. Such swings need the model's uniform layer, and may not be real. Near or below the simulated amounts of F* and O*, DFT's layers rebuild the face or react, so their saturation is unsure, and a real face may go on reacting.", "rev-vdW-DF2": 0.0, "r²SCAN+rVV10": 0.0, "optB88-vdW": 0.0, "RPBE": 0.0}, {"member": "[Cu(Me-amd)]2", "note": "Any metal from the precursor by itself grows at this compound face's rates, though it would soon cover the face, so such growth may be false. As the precursor lands, a ligand already lets go of much of its hold on the metal, so its binding includes that, and its first barriers aren't those of the whole molecule. Whether a search finds such a form is partly chance, and can make similar precursors' binding differ by over 2 eV. The precursor's carbon has no sink in the model's main runs, so any that stays shuts the face, and limits the growth by assumption. A lack of deposition by the precursor alone, or a window's upper end, is therefore no sign that it's stable. In the other limit, if its carbon can also become graphite with no barrier, which may be too easy, the precursor alone first goes on depositing at 400 °C in rev-vdW-DF2. Only bare C atoms and chains become graphite, so any other fragments can jam the face, and delay that by over 100 K. Growth counts as self-limited at 250 to 275 and 325 °C in optB88-vdW; 300 to 350 °C in RPBE, though it's unlimited at a lower temperature. Only thresholds tell the two apart, so it may still rise in step with the dose. At 100 °C in RPBE, where no growth is given, Cu starts to deposit within 200 more cycles, though perhaps not as the pure film. A functional was run so long at one temperature at most, so growth may start late at others too. At 200 and 275 to 350 °C in r²SCAN+rVV10; 300 °C in optB88-vdW the cycles don't settle, but swing, and their mean is given. Such swings need the model's uniform layer, and may not be real. In rev-vdW-DF2 at 300 to 400 °C a dose converts or removes nearly all of the main solid in the one layer within reach, so with a deeper reach it might go on. Near or below the simulated amounts of Cu*, Me-amd*, C* and N*, DFT's layers rebuild the face or react, so their saturation is unsure, and a real face may go on reacting.", "rev-vdW-DF2": 0.0, "r²SCAN+rVV10": 0.0, "optB88-vdW": 0.0, "RPBE": 0.0}, {"member": "[Cu(iPr-amd)]2", "note": "Any metal from the precursor by itself grows at this compound face's rates, though it would soon cover the face, so such growth may be false. As the precursor lands, a ligand already lets go of much of its hold on the metal, so its binding includes that, and its first barriers aren't those of the whole molecule. Whether a search finds such a form is partly chance, and can make similar precursors' binding differ by over 2 eV. The precursor's carbon has no sink in the model's main runs, so any that stays shuts the face, and limits the growth by assumption. A lack of deposition by the precursor alone, or a window's upper end, is therefore no sign that it's stable. In the other limit, if its carbon can also become graphite with no barrier, which may be too easy, the precursor alone first goes on depositing at 400 °C in rev-vdW-DF2. Only bare C atoms and chains become graphite, so any other fragments can jam the face, and delay that by over 100 K. Growth counts as self-limited at 275 °C in RPBE, though it's unlimited at a lower temperature. Only thresholds tell the two apart, so it may still rise in step with the dose. In rev-vdW-DF2 at 300 to 325 and 400 °C a dose converts or removes nearly all of the main solid in the one layer within reach, so with a deeper reach it might go on. Near or below the simulated amounts of Cu*, C* and N*, DFT's layers rebuild the face or react, so their saturation is unsure, and a real face may go on reacting.", "rev-vdW-DF2": 0.0, "r²SCAN+rVV10": 0.0, "optB88-vdW": 0.0, "RPBE": 0.0}, {"member": "[CuCl]3", "note": "For this halide the functionals may err downhill. rev-vdW-DF2's enthalpy of 1/4 [CuCl]4(g) → Cu(s) + 1/2 Cl2(g) at 25 °C is 0.72 eV, 28% under ωB97M-V's 1.00 (which uses the metal's measured sublimation), and optB88-vdW's is near it. So their growth, above all by the precursor alone, may be false or begin too cold. Any metal from the precursor by itself grows at this compound face's rates, though it would soon cover the face, so such growth may be false. In rev-vdW-DF2 CuCl's dose is over 10,000 times its vapour pressure at 50 °C, so it would probably just condense there. The model doesn't let it, so any growth there may be false. At 225 °C in r²SCAN+rVV10 the cycles don't settle, but swing, and their mean is given. Such swings need the model's uniform layer, and may not be real. In rev-vdW-DF2 at 200 to 400 °C a dose converts or removes nearly all of the main solid in the one layer within reach, so with a deeper reach it might go on. Near or below the simulated amounts of Cu* and Cl*, DFT's layers rebuild the face or react, so their saturation is unsure, and a real face may go on reacting.", "rev-vdW-DF2": 0.0, "r²SCAN+rVV10": 0.0, "optB88-vdW": 0.0, "RPBE": 0.0}, {"member": "[CuI]3", "note": "For this halide the functionals may err downhill. rev-vdW-DF2's enthalpy of 1/4 [CuI]4(g) → Cu(s) + 1/2 I2(g) at 25 °C is 0.16 eV, 62% under ωB97M-V's 0.42 (which uses the metal's measured sublimation), and optB88-vdW's is near it. So their growth, above all by the precursor alone, may be false or begin too cold. Any metal from the precursor by itself grows at this compound face's rates, though it would soon cover the face, so such growth may be false. In rev-vdW-DF2 CuI's dose is over 10,000 times its vapour pressure at 50 to 175 °C, so it would probably just condense there. The model doesn't let it, so any growth there may be false. Near or below the simulated amounts of Cu* and I*, DFT's layers rebuild the face or react, so their saturation is unsure, and a real face may go on reacting.", "rev-vdW-DF2": 0.0, "r²SCAN+rVV10": 0.0, "optB88-vdW": 0.0, "RPBE": 0.0}], "agreement": {"margin": 25.0, "all methods but RPBE": {"on_each_member's_sign": {"agree": 0, "disagree": 0, "too_close_to_tell": 11}, "on_each_pair's_order": {"agree": 0, "disagree": 0, "too_close_to_tell": 55}}, "all methods": {"on_each_member's_sign": {"agree": 0, "disagree": 0, "too_close_to_tell": 11}, "on_each_pair's_order": {"agree": 0, "disagree": 0, "too_close_to_tell": 55}}, "r²SCAN+rVV10 against rev-vdW-DF2": {"on_each_member's_sign": {"agree": 0, "disagree": 0, "too_close_to_tell": 11}, "on_each_pair's_order": {"agree": 0, "disagree": 0, "too_close_to_tell": 55}, "mean_difference": 0.0, "mean_absolute_difference_as_percent_of_the_mean_size": null, "mean_absolute_difference_in_changes_between_members_as_percent_of_their_mean_size": null}, "optB88-vdW against rev-vdW-DF2": {"on_each_member's_sign": {"agree": 0, "disagree": 0, "too_close_to_tell": 11}, "on_each_pair's_order": {"agree": 0, "disagree": 0, "too_close_to_tell": 55}, "mean_difference": 0.0, "mean_absolute_difference_as_percent_of_the_mean_size": null, "mean_absolute_difference_in_changes_between_members_as_percent_of_their_mean_size": null}, "RPBE against rev-vdW-DF2": {"on_each_member's_sign": {"agree": 0, "disagree": 0, "too_close_to_tell": 11}, "on_each_pair's_order": {"agree": 0, "disagree": 0, "too_close_to_tell": 55}, "mean_difference": 0.0, "mean_absolute_difference_as_percent_of_the_mean_size": null, "mean_absolute_difference_in_changes_between_members_as_percent_of_their_mean_size": null}}}]}